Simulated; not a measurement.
{"material": "P4/nmm HfSiS(001) on R-3m CdCN₂(01-12)", "family": "metals on semiconductors and insulators", "design": {"substrate": "CdCN2", "film": "HfSiS", "fit": 1}, "method": "One abrupt interface between two stoichiometric slabs in vacuum, at 0 K, with the film strained to the substrate. Indices are on the axes of each space group's standard setting. Each crystal was relaxed beforehand in r²SCAN+rVV10 in VASP. The learned potential PET-MAD ranked its faces and endings, and with D3 chose the arrangement, and but for magnetic metals and some other magnets set the film's thinning and inner displacements and each slab's far face, which DFT holds as they are. r²SCAN+rVV10 in our DFT code (PAW, 480 eV, dipole correction) relaxed up to 6 Å on each side of the interface, and the same atoms of each slab alone, for up to three pairs of endings. The values are those of the pair with the highest work of separation less the cost of its two cuts, which is the potential's less what the bare slabs gain in DFT. Band edges are those of the unstrained bulk crystals in HSE06, plus any spin–orbit shift from r²SCAN in VASP, lined up by the atoms' potentials in each slab's middle, and followed to the interface along any field there.", "check_against_measurements": {"summary": "The barriers were compared with published measurements on 249 pairs, whatever face was measured and with a pair's two barriers related by its measured gap, and were 0.45 eV off for electrons and 0.53 for holes (root mean square), with the largest misses on wide gaps. Their differences between two substrates under one metal beat predicting none, though for electrons only narrowly without the gaps of over 5 eV, but those between two metals on one substrate didn't: they were 0.44 eV off against 0.38, though 70% of those measured at 0.2 eV or more had the right sign. The works were compared with those of 62 pairs, mostly from liquid drops on ceramics or glass and then raised by 28% (the median by which the solid metals' calculated surface energies exceed their liquids' measured surface tensions), and were 0.76 J/m² too high on average, most of all on nitrides, SiC and diamond, and their differences were worse than predicting none (1.04 against 0.54 J/m²). The dipole is unchecked. Where two metals' barriers were calculated to differ by 0.65 eV or more, the measured difference was typically a third of that, so a ranking of metals is the calculation's, and may not hold in real contacts. The 25 electron barriers that were calculated at 0.6 eV or less, with 1.5 eV or more for holes, were 0.5 eV too low on average. About a fifth of the library was added after this comparison: most of its magnets, ordered alloys and semimetals, every crystal of over 24 atoms, and those with Pr, Nd or a noble gas. Eleven electron barriers with those metals, seven of them Cr's, were then 0.77 eV off, or 0.43 without Cr on BN, which was 2.2 eV too low. Three more were stopped unfinished.", "properties": {"electron barrier": {"bar": "missed, with an error in a change of substrate of 0.63 eV, against a bar of 0.40 and 1.31 for predicting no change", "least_change_taken_as_resolved": "0.65 eV"}, "hole barrier": {"bar": "missed, with an error in a change of substrate of 0.80 eV, against a bar of 0.40 and 1.71 for predicting no change", "least_change_taken_as_resolved": "0.8 eV"}}, "failed": {"a barrier's change between two metals on one substrate": "an error of 0.44 eV, against a bar of 0.40 and 0.38 for predicting no change", "work of separation": "an error in a change of 1.04 J/m², against a bar of 0.45 and 0.54 for predicting no change"}}, "known_limit": "Against measurements of liquid metals on crystals with a gap, this method's works of separation did worse than predicting no change. They are those of ideal, clean faces, and can be many times the measured ones, above all on diamond, SiC and nitrides. Our DFT code often warns that a k-mesh, which is shifted off Γ, lacks the crystal's symmetry. For 107 bulk crystals with that warning, the HSE06 gaps were within 0.1 eV of VASP's. Its effect on the slabs is untested.", "warnings": ["Nothing tests how far the two crystals would react in time, or whether this interface could be grown. Other faces, endings or oxygen contents can give very different values."], "caution": "Some of these results are doubtful; see the notes after them.", "substrate": {"formula": "CdCN2", "space_group": "R-3m", "lattice_lengths_A": [3.533, 3.533, 14.586], "face": "(01-12)", "cells_in_the_ending": 1, "outer_planes_before_relaxing": "N, CdC at 0.5 Å, N at 1.0 Å, N at 2.8 Å", "on_the_relaxed_bare_face": "each element's outermost atom lies at a depth of 0.0 Å for N, 0.3 Å for C and 0.4 Å for Cd", "hse06_gap_eV": 3.6, "r2scan_rvv10_gap_without_spin_orbit_coupling_eV": 2.73, "spin_orbit_coupling_included": true, "bare_ionisation_energy_eV": 5.71, "bare_electron_affinity_eV": 2.11}, "film": {"formula": "HfSiS", "space_group": "P4/nmm", "lattice_lengths_A": [3.515, 3.515, 7.999], "face": "(001)", "cells_in_the_ending": 1, "outer_planes_before_relaxing": "S, Hf at 0.9 Å", "on_the_relaxed_bare_face": "each element's outermost atom lies at a depth of 0.0 Å for S, 1.0 Å for Hf and 3.1 Å for Si", "note": "The lattice lengths are the unstrained crystal's, and the bare levels the strained film's.", "bare_work_function_eV": 4.73}, "fit": "3 cells of HfSiS(001) on 2 of CdCN₂(01-12), with [100] along [2-1-10], in 37.3 Å² and 92 atoms; the film is strained by +0.5% and +0.0% in the plane and +0.1% along its normal", "values": {"electron_barrier_eV": 1.89, "hole_barrier_eV": 1.7, "work_of_separation_J_per_m2": 0.67, "shortest_distance_across_A": 2.43, "interface_dipole_eV": 0.72}, "standard_errors": {}, "definitions": {"electron_barrier_eV": "The substrate's conduction edge less the Fermi level.", "hole_barrier_eV": "The Fermi level less the substrate's valence edge.", "work_of_separation_J_per_m2": "The energy to part the interface into two relaxed slabs, with the film still strained.", "shortest_distance_across_A": "The shortest distance between an atom of the substrate and one of the film.", "interface_dipole_eV": "How far joining raises the film's levels against the substrate's, from where a common vacuum level puts them."}, "search": ["the learned potential PET-MAD, with D3's dispersion, relaxed 32 placings, and has a work of separation of 0.65 J/m² for this one", "CdCN₂ ends, before relaxing and in one cell of its face, in N, CdC at 0.5 Å, N at 1.0 Å, N at 2.8 Å", "HfSiS ends, before relaxing and in one cell of its face, in S, Hf at 0.9 Å"], "other_endings": [], "bonding": "shortest distance across 2.43 Å (Hf–N, the film's atom first); contacts within 1.17 times their covalent radii and 0.7 Å of both atoms' shortest: Hf–N 2.7 per nm² at 2.43 Å, S–Cd 2.7 per nm² at 2.58 Å", "structure": {"cell_A": [[3.533, 0.0, 0.0], [0.0, 10.545, 0.0], [0.0, 0.0, 48.0]], "symbols": "N Cd C N N Cd C N N Cd C N N Cd C N N Cd C N N Cd C N N Cd C N N Cd C N N Cd C N N Cd C N N Cd C N N Cd C N N Cd C N N Cd C N S Hf Si Si Hf S S Hf Si Si Hf S S Hf Si Si Hf S S Hf Si Si Hf S S Hf Si Si Hf S S Hf Si Si Hf S", "substrate_atoms": 56, "positions_from_the_learned_potential_A": [[1.77, 1.88, 7.06], [0.0, 3.27, 7.46], [1.77, 0.7, 7.37], [1.77, 4.78, 7.71], [3.53, 3.13, 9.81], [1.77, 4.62, 10.15], [3.53, 1.98, 10.22], [0.0, 0.82, 10.63], [1.77, 4.31, 12.51], [0.0, 0.54, 12.99], [1.77, 3.17, 12.99], [1.77, 2.04, 13.46], [3.53, 0.22, 15.33], [1.77, 1.72, 15.81], [0.0, 4.36, 15.81], [0.0, 3.22, 16.28], [1.77, 1.4, 18.15], [0.0, 2.91, 18.63], [1.77, 0.27, 18.63], [1.77, 4.41, 19.1], [3.53, 2.65, 21.03], [1.76, 4.12, 21.47], [0.0, 1.47, 21.39], [0.0, 0.3, 21.73], [1.76, 3.9, 23.96], [0.01, 0.07, 24.1], [1.77, 2.68, 24.12], [1.77, 1.47, 24.23], [1.77, 7.15, 7.06], [0.0, 8.54, 7.46], [1.77, 5.98, 7.37], [1.77, 10.06, 7.71], [3.53, 8.4, 9.81], [1.77, 9.89, 10.15], [3.53, 7.25, 10.22], [0.0, 6.09, 10.63], [1.77, 9.58, 12.51], [0.0, 5.81, 12.99], [1.77, 8.45, 12.99], [1.77, 7.31, 13.46], [3.53, 5.49, 15.33], [1.77, 6.99, 15.81], [0.0, 9.63, 15.81], [0.0, 8.5, 16.28], [1.77, 6.68, 18.15], [0.0, 8.18, 18.63], [1.77, 5.54, 18.63], [1.77, 9.68, 19.1], [0.0, 7.86, 20.97], [1.77, 9.37, 21.4], [0.0, 6.76, 21.49], [0.0, 5.64, 22.02], [1.77, 9.03, 23.75], [3.53, 5.38, 24.28], [1.77, 8.05, 24.48], [1.78, 7.07, 25.22], [1.78, 7.23, 40.94], [0.01, 5.48, 39.96], [0.01, 7.23, 37.85], [1.77, 5.47, 37.85], [1.78, 7.23, 35.72], [0.01, 5.47, 34.83], [1.78, 7.23, 32.9], [0.01, 5.47, 32.01], [0.01, 7.24, 29.81], [1.77, 5.49, 29.86], [1.78, 7.25, 27.57], [0.01, 5.34, 26.88], [1.78, 3.72, 40.94], [0.01, 1.96, 39.96], [0.01, 3.72, 37.85], [1.77, 1.96, 37.85], [1.78, 3.72, 35.72], [0.01, 1.96, 34.83], [1.78, 3.72, 32.9], [0.01, 1.96, 32.01], [0.01, 3.72, 29.92], [1.77, 1.96, 29.92], [1.78, 3.66, 27.83], [0.01, 1.97, 26.86], [1.78, 0.2, 40.94], [0.01, 8.99, 39.96], [0.01, 0.2, 37.85], [1.77, 8.99, 37.85], [1.78, 0.2, 35.72], [0.01, 8.99, 34.83], [1.78, 0.2, 32.9], [0.01, 8.99, 32.01], [0.01, 0.2, 29.91], [1.77, 8.98, 29.86], [1.78, 0.24, 27.81], [0.01, 9.15, 26.75]], "relaxed_positions_A": [[1.77, 1.88, 7.06], [0.0, 3.27, 7.46], [1.77, 0.7, 7.37], [1.77, 4.78, 7.71], [3.53, 3.13, 9.81], [1.77, 4.62, 10.15], [3.53, 1.98, 10.22], [0.0, 0.82, 10.63], [1.77, 4.31, 12.51], [0.0, 0.54, 12.99], [1.77, 3.17, 12.99], [1.77, 2.04, 13.46], [3.53, 0.22, 15.33], [1.77, 1.72, 15.81], [0.0, 4.36, 15.81], [0.0, 3.22, 16.28], [1.77, 1.4, 18.15], [0.0, 2.91, 18.63], [1.77, 0.27, 18.63], [1.77, 4.41, 19.1], [3.53, 2.63, 21.0], [1.77, 4.11, 21.49], [0.0, 1.46, 21.37], [0.0, 0.29, 21.73], [1.77, 3.87, 23.89], [0.0, 0.03, 24.13], [1.77, 2.64, 24.06], [1.77, 1.43, 24.2], [1.77, 7.15, 7.06], [0.0, 8.54, 7.46], [1.77, 5.98, 7.37], [1.77, 10.06, 7.71], [3.53, 8.4, 9.81], [1.77, 9.89, 10.15], [3.53, 7.25, 10.22], [0.0, 6.09, 10.63], [1.77, 9.58, 12.51], [0.0, 5.81, 12.99], [1.77, 8.45, 12.99], [1.77, 7.31, 13.46], [3.53, 5.49, 15.33], [1.77, 6.99, 15.81], [0.0, 9.63, 15.81], [0.0, 8.5, 16.28], [1.77, 6.68, 18.15], [0.0, 8.18, 18.63], [1.77, 5.54, 18.63], [1.77, 9.68, 19.1], [0.0, 7.84, 20.95], [1.77, 9.36, 21.4], [0.0, 6.74, 21.49], [0.0, 5.64, 22.04], [1.77, 9.02, 23.72], [3.53, 5.34, 24.32], [1.77, 8.0, 24.41], [1.77, 7.02, 25.14], [1.77, 7.24, 40.95], [0.0, 5.49, 39.98], [0.0, 7.25, 37.86], [1.77, 5.49, 37.86], [1.77, 7.24, 35.73], [0.01, 5.49, 34.84], [1.77, 7.24, 32.91], [0.01, 5.49, 32.02], [0.01, 7.25, 29.81], [1.77, 5.51, 29.86], [1.77, 7.26, 27.56], [0.01, 5.35, 26.89], [1.77, 3.73, 40.95], [0.0, 1.97, 39.98], [0.0, 3.73, 37.86], [1.77, 1.97, 37.86], [1.77, 3.73, 35.73], [0.01, 1.97, 34.84], [1.77, 3.73, 32.91], [0.01, 1.97, 32.02], [0.01, 3.73, 29.91], [1.77, 1.96, 29.92], [1.77, 3.68, 27.83], [0.01, 1.99, 26.86], [1.77, 0.21, 40.95], [0.0, 9.0, 39.98], [0.0, 0.22, 37.86], [1.77, 9.0, 37.86], [1.77, 0.21, 35.73], [0.01, 9.0, 34.84], [1.77, 0.21, 32.91], [0.01, 9.0, 32.02], [0.01, 0.2, 29.9], [1.77, 8.98, 29.85], [1.77, 0.25, 27.8], [0.01, 9.14, 26.75]], "largest_force_eV_per_A": 0.026}, "notes_on_the_results": {"warnings": ["HfSiS has few states at its Fermi level, which its faces, strain or doping can therefore move, and it's calculated without spin–orbit coupling."]}, "run_times": ["structure search with the learned potential PET-MAD and D3 (92 atoms): 265 s on 16 vCPUs (AMD EPYC).", "r²SCAN+rVV10 potentials and edges of a bulk crystal in our DFT code (4 atoms): 4 s on 16 vCPUs (AMD EPYC).", "HSE06 band edges of a bulk crystal in our DFT code (4 atoms): 6 s on 16 vCPUs (AMD EPYC).", "r²SCAN+rVV10 relaxation of a slab in our DFT code, 3 runs (36 to 92 atoms): 52 to 422 s each on 16 vCPUs (Intel Xeon).", "r²SCAN+rVV10 single point of a slab in our DFT code (92 atoms): 258 s on 60 vCPUs (AMD EPYC).", "r²SCAN+rVV10 single point of a slab in our DFT code, 2 runs (36 to 56 atoms): 84 to 137 s each on 16 vCPUs (Intel Xeon)."]}